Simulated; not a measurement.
{"formula": "Cs2Hg2ThS5", "space_group": "P2/c", "property": "orbital make-up of the electronic states", "method": {"name": "r²SCAN+rVV10, with Löwdin's projections of the states", "program": "our DFT code", "known_error": "In our tests on 61 crystals, our DFT code and VASP agreed within 0.05 eV on a centre and 1 point on a share nine times in ten, but another choice of orbitals often changes a share by 10 to 60% of itself, and typically moves a centre by 0.1 eV, or by 0.3 for an early metal's d and 0.7 for a metal's p."}, "notes": ["Our DFT code projects the states on free atoms' orbitals, made orthogonal by Löwdin's method, and our own script averages over energy, so counts and shares are approximate.", "A shell's centre is the mean energy of the middle 80% of its filled states, over all its element's atoms, and its marks are the means around their 10% and 90% points. Its count includes its share of the bonds, so a formally empty shell has one too.", "Energies are from the valence-band top, and states are counted down to −12 eV, or −17 for Cs 5p, Hg 5d, Th 6d and S 3p. A shell may have gaps between its marks, so its centre is a mean and needn't be a level. Weight in a distant band can pull a mark far out, and the centre too.", "The shares of the highest filled and the lowest empty state are means over any states that are degenerate with them. Those within 0.3 eV can differ, since a flatter band nearby can outweigh that state.", "In reality the 5f states of Th are much changed by spin–orbit coupling and by correlation, which are left out, so their figures are only a rough guide.", "The empty d shell of Cs isn't projected on, so the other atoms' shares take in part of that weight.", "The d shell of Th is wide enough to take in part of the neighbours' states, so its weight in the filled states can be too high.", "The f shell of Th is empty in the free atom, so its count is mixed in from other states, and its weight in the filled states depends much on the projection.", "The remaining notes are on the crystal's structure and ground state.", "The gap in r²SCAN+rVV10 is typically 20 to 30% too narrow, by our tests."], "caution": "Some of these results are doubtful; see the notes after them.", "values": {"filled_shells": {"Cs 5p": {"electrons_per_atom": 6.0, "centre_eV": -7.5, "lower_mark_eV": -7.8, "upper_mark_eV": -7.0}, "Hg 5d": {"electrons_per_atom": 9.9, "centre_eV": -6.04, "lower_mark_eV": -6.7, "upper_mark_eV": -5.2}, "Th 6d": {"electrons_per_atom": 2.3, "centre_eV": null, "lower_mark_eV": null, "upper_mark_eV": -0.9}, "Th 5f": {"electrons_per_atom": 0.7, "centre_eV": -0.82, "lower_mark_eV": -4.5, "upper_mark_eV": -0.3}, "S 3p": {"electrons_per_atom": 4.9, "centre_eV": -1.39, "lower_mark_eV": -4.1, "upper_mark_eV": -0.3}}, "shares_within_0.3_eV_of_the_valence_band_top_percent": {"S 3p": 87, "Hg 5d": 5, "Th 5f": 3, "Th 6d": 1, "the rest": 4}, "shares_within_0.3_eV_of_the_conduction_band_bottom_percent": {"S 3p": 31, "Th 6d": 5, "Hg 5d": 4, "Th 5f": 2, "the rest": 59}, "shares_of_the_highest_filled_state_percent": {"S 3p": 93, "Hg 5d": 4, "Th 5f": 1, "the rest": 2}, "shares_of_the_lowest_empty_state_percent": {"S 3p": 31, "Hg 5d": 5, "Th 6d": 2, "Th 5f": 1, "the rest": 61}}, "structure": {"cell": {"a": 9.961, "b": 4.202, "c": 15.906, "beta": 113.55}, "sites": [["Cs", "4g", 0.2563, 0.2219, 0.0503], ["Hg", "4g", 0.3566, 0.1256, 0.8076], ["Th", "2e", 0, 0.2698, 0.25], ["S", "2f", 0.5, 0.5601, 0.25], ["S", "4g", 0.0659, 0.2299, 0.6567], ["S", "4g", 0.2888, 0.2896, 0.3854]], "relaxed_in": "r²SCAN+rVV10", "starting_structure": "a guess, made by putting other elements into another crystal's structure, and relaxing or resizing it with learned potentials"}, "ground_state": {"method": "r²SCAN+rVV10", "program": "our DFT code", "energy_above_hull_meV_per_atom": 5, "magnetic_order": "none"}, "notes_on_the_results": {"notes": ["Part of Th 6d lies far down, among the s bands, which pull its lower mark down to −11.4 eV, and can pull its centre too, which comes out at −3.31 eV, so neither is given as a value.", "The highest energy at which Cs 5p holds most of the states is −7.17 eV, and the next band begins 0.15 eV above that.", "The rest of the states lies in shells that aren't named, such as most elements' outer s, or in no orbital, as between the atoms. At the conduction-band bottom it is so large that the named shells are a poor description. Most metals' empty p shells aren't projected on, so their neighbours' counts and shares take in part of that weight.", "These states are calculated without spin–orbit coupling, which would split Cs 5p, Hg 5d, Th 5f and Th 6d."]}, "run_times": {"this_property": ["Our DFT code, r²SCAN+rVV10 single point with density of states (20 atoms, 54 k-points, 312-point k-mesh for the density of states): 43 s on 16 vCPUs (AMD EPYC)."]}}